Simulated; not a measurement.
{"formula": "Ba3CuPaS6", "space_group": "Cc", "property": "orbital make-up of the electronic states", "method": {"name": "r²SCAN+rVV10, with Löwdin's projections of the states", "program": "our DFT code", "known_error": "In our tests on 61 crystals, our DFT code and VASP agreed within 0.05 eV on a centre and 1 point on a share nine times in ten, but another choice of orbitals often changes a share by 10 to 60% of itself, and typically moves a centre by 0.1 eV, or by 0.3 for an early metal's d and 0.7 for a metal's p."}, "notes": ["Our DFT code projects the states on free atoms' orbitals, made orthogonal by Löwdin's method, and our own script averages over energy, so counts and shares are approximate.", "A shell's centre is the mean energy of the middle 80% of its filled states, over all its element's atoms, and its marks are the means around their 10% and 90% points. Its count includes its share of the bonds, so a formally empty shell has one too.", "Energies are from the valence-band top, and states are counted down to −12 eV, or −17 for Ba 5p, Pa 6d and S 3p. A shell may have gaps between its marks, so its centre is a mean and needn't be a level. Weight in a distant band can pull a mark far out, and the centre too.", "In reality the 5f states of Pa are much changed by spin–orbit coupling and by correlation, which are left out, so their figures are only a rough guide.", "The shares of the highest filled and the lowest empty state are means over any states that are degenerate with them. Those within 0.3 eV can differ, since a flatter band nearby can outweigh that state.", "The rest of the states lies in shells that aren't named, such as most elements' outer s, or in no orbital, as between the atoms. Most metals' empty p shells aren't projected on, so their neighbours' counts and shares take in part of that weight.", "The empty d shell of Ba is projected on for the shares, and not for the counts.", "The d shells of Ba and Pa are wide enough to take in part of the neighbours' states, so their weight in the filled states can be too high.", "These states are calculated without spin–orbit coupling, which would split Ba 5p.", "The remaining notes are on the crystal's structure and ground state.", "Few compounds of Pa have been made, so a missing competing phase is likelier than usual.", "r²SCAN+rVV10 puts Cu's and Ag's filled d levels too high, so such a compound's gap is typically 0.6 to 1.1 eV too narrow, and can close.", "With spin–orbit coupling a gap in r²SCAN+rVV10 is usually too narrow, so it needn't be nearer the real one than the gap without."], "values": {"filled_shells": {"Ba 5p": {"electrons_per_atom": 6.0, "centre_eV": -12.4, "lower_mark_eV": -13.1, "upper_mark_eV": -11.2}, "Cu 3d": {"electrons_per_atom": 9.8, "centre_eV": -1.43, "lower_mark_eV": -3.0, "upper_mark_eV": -0.3}, "Pa 6d": {"electrons_per_atom": 2.9, "centre_eV": null, "lower_mark_eV": null, "upper_mark_eV": -1.6}, "Pa 5f": {"electrons_per_atom": 1.7, "centre_eV": -1.37, "lower_mark_eV": -3.4, "upper_mark_eV": -0.5}, "S 3p": {"electrons_per_atom": 4.9, "centre_eV": -2.04, "lower_mark_eV": -3.5, "upper_mark_eV": -0.7}}, "shares_within_0.3_eV_of_the_valence_band_top_percent": {"Cu 3d": 45, "S 3p": 41, "Pa 5f": 5, "Ba 5d": 4, "Pa 6d": 1, "the rest": 4}, "shares_within_0.3_eV_of_the_conduction_band_bottom_percent": {"Pa 5f": 90, "Ba 5d": 5, "S 3p": 2, "Pa 6d": 1, "the rest": 2}, "shares_of_the_highest_filled_state_percent": {"Cu 3d": 46, "S 3p": 38, "Pa 5f": 7, "Ba 5d": 4, "Pa 6d": 1, "the rest": 4}, "shares_of_the_lowest_empty_state_percent": {"Pa 5f": 96, "Ba 5d": 1, "the rest": 2}}, "structure": {"cell": {"a": 11.879, "b": 12.566, "c": 8.144, "beta": 95.59}, "sites": [["Ba", "4a", 0, 0.0594, 0], ["Ba", "4a", 0.1361, 0.4353, 0.2632], ["Ba", "4a", 0.3207, 0.1155, 0.3824], ["Cu", "4a", 0.2657, 0.3268, 0.9013], ["Pa", "4a", 0.0694, 0.2493, 0.6268], ["S", "4a", 0.0771, 0.3064, 0.9383], ["S", "4a", 0.0695, 0.1889, 0.3256], ["S", "4a", 0.1796, 0.0739, 0.7161], ["S", "4a", 0.269, 0.3502, 0.6232], ["S", "4a", 0.3685, 0.353, 0.1457], ["S", "4a", 0.459, 0.0735, 0.0497]], "relaxed_in": "r²SCAN+rVV10", "starting_structure": "a guess, made by putting other elements into another crystal's structure, and relaxing or resizing it with learned potentials"}, "ground_state": {"method": "r²SCAN+rVV10", "program": "our DFT code", "energy_above_hull_meV_per_atom": 7, "magnetic_order": "none"}, "notes_on_the_results": {"notes": ["Part of Pa 6d lies far down, among the s bands, which pull its lower mark down to −12.3 eV, and can pull its centre too, which comes out at −4.60 eV, so neither is given as a value.", "The highest energy at which Ba 5p holds most of the states is −12.03 eV, with no empty range between that and the next filled states."]}, "run_times": {"this_property": ["Our DFT code, r²SCAN+rVV10 single point with density of states, 2 runs (22 atoms, 3×3×3 k-mesh, 7×7×7 k-mesh for the density of states): 4.1 min each on 16 vCPUs (Intel Xeon).", "Of these, the runs added for the analysis of the shells (methods run: r²SCAN+rVV10) used 65 vCPU-minutes.", "Of these, the runs added for the analysis of the band edges (methods run: r²SCAN+rVV10) used 65 vCPU-minutes.", "A calculation may also rest on runs that weren't added for it."]}}